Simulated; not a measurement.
{"formula": "MnPd3Au2", "space_group": "Cmmm", "property": "plasma frequency and Fermi velocity", "method": {"name": "r²SCAN", "program": "The DFT code and BoltzTraP2 26.3.1", "known_error": "In our tests on 28 metals, its plasma frequencies missed the measured ones by 13% in the median and were mostly too high, most of all in the magnets Fe and FeSn, at 1.7 and 2.6 times the measured."}, "notes": ["BoltzTraP2 interpolated the bands from 6562 irreducible k-points. The sums over the Fermi surface are at 300 K, without spin–orbit coupling. The plasma frequency is Drude's, unscreened. All electrons are taken to have one mean free path λ, which isn't calculated. Correlations that make electrons heavier are left out.", "These are the figures of the magnetic order that is given, and can change much with that order.", "The remaining notes are on the crystal's structure and ground state.", "r²SCAN can give a metal moments that are too large, or that the real one lacks, and can choose the wrong order."], "caution": "The crystal's structure or ground state is in some doubt; see the notes after the results.", "values": {"plasma_frequency_eV": 5.46, "rms_fermi_velocity_1e5_m_per_s": 7.34, "resistivity_times_mean_free_path_1e-16_ohm_m2": 13.6, "lowest_plasma_frequency_eV": 5.2, "highest_plasma_frequency_eV": 5.73, "resistivity_times_mean_free_path_along_best_axis_1e-16_ohm_m2": 12.2, "resistivity_times_mean_free_path_along_worst_axis_1e-16_ohm_m2": 14.5, "spin_polarisation_of_current_percent": 28}, "structure": {"cell": {"a": 4.048, "b": 12.131, "c": 3.848}, "sites": [["Mn", "2a", 0, 0, 0], ["Pd", "2c", 0.5, 0, 0.5], ["Pd", "4j", 0, 0.164, 0.5], ["Au", "4i", 0, 0.3365, 0]], "relaxed_in": "r²SCAN", "starting_structure": "a guess, made by putting other elements into another crystal's structure, and relaxing or resizing it with learned potentials"}, "ground_state": {"method": "r²SCAN", "program": "dft", "energy_above_hull_meV_per_atom": 0, "magnetic_order": "ferromagnetic", "kind_of_order_is_decided_in_this_method": false}, "notes_on_the_results": {"notes": ["The plasma frequency is 5.73 eV along a, 5.42 along c and 5.20 along b, with a root mean square of 5.46.", "The resistivity times λ is 12.2 × 10⁻¹⁶ Ω m² along a, 14.2 along b and 14.5 along c, with a harmonic mean of 13.6.", "The mean plasma frequency is 4.36 eV for the majority spin and 3.28 eV for the minority spin, which add in squares. In these sums the two spins have 0.15 and 0.19 states per eV and atom, with root-mean-square velocities of 8.82 and 5.91 × 10⁵ m/s. With one relaxation time, the current's spin polarisation is 28%, in favour of the majority spin.", "The remaining notes are on the crystal's structure and ground state.", "The magnetic order is undecided, since the lowest states are too close to rank with confidence."]}, "run_times": {"this_property": ["r²SCAN single point with band energies, 23 runs (6 atoms, 864 k-points, spin-polarised): from 14 s to 28 s (both of those: bands at 596 k-points) on 16 vCPUs (AMD EPYC), summing to 8.1 min.", "BoltzTraP2, band interpolation and Boltzmann transport, 4 runs (6 atoms, 10 bands): from 26 s (342 irreducible k-points) to 71 s (2,412 irreducible k-points) on 4 vCPUs (AMD EPYC), summing to 2.6 min.", "BoltzTraP2, band interpolation and Boltzmann transport (6 atoms, 10 bands, 6,562 irreducible k-points): 2.5 min on 32 vCPUs (AMD EPYC).", "Together these used 3.7 vCPU-hours."]}}